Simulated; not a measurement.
{"material": "P6₃/mmc Dy(0001) on Pnma GdScO₃(110)", "family": "metals on semiconductors and insulators", "design": {"substrate": "GdScO3", "film": "Dy", "fit": 1}, "method": "One abrupt interface between two stoichiometric slabs in vacuum, at 0 K, with the film strained to the substrate. Indices are on the axes of each space group's standard setting. Each crystal was relaxed beforehand in r²SCAN+rVV10 in VASP. The learned potential PET-MAD ranked its faces and endings, and with D3 chose the arrangement, and but for magnetic metals and some other magnets set the film's thinning and inner displacements and each slab's far face, which DFT holds as they are. r²SCAN+rVV10 in our DFT code (PAW, 480 eV, dipole correction) relaxed up to 6 Å on each side of the interface, and the same atoms of each slab alone, for up to three pairs of endings. The values are those of the pair with the highest work of separation less the cost of its two cuts, which is the potential's less what the bare slabs gain in DFT. Band edges are those of the unstrained bulk crystals in HSE06, plus any spin–orbit shift from r²SCAN in VASP, lined up by the atoms' potentials in each slab's middle, and followed to the interface along any field there.", "check_against_measurements": {"summary": "The barriers were compared with published measurements on 249 pairs, whatever face was measured and with a pair's two barriers related by its measured gap, and were 0.45 eV off for electrons and 0.53 for holes (root mean square), with the largest misses on wide gaps. Their differences between two substrates under one metal beat predicting none, though for electrons only narrowly without the gaps of over 5 eV, but those between two metals on one substrate didn't: they were 0.44 eV off against 0.38, though 70% of those measured at 0.2 eV or more had the right sign. The works were compared with those of 62 pairs, mostly from liquid drops on ceramics or glass and then raised by 28% (the median by which the solid metals' calculated surface energies exceed their liquids' measured surface tensions), and were 0.76 J/m² too high on average, most of all on nitrides, SiC and diamond, and their differences were worse than predicting none (1.04 against 0.54 J/m²). The dipole is unchecked. Where two metals' barriers were calculated to differ by 0.65 eV or more, the measured difference was typically a third of that, so a ranking of metals is the calculation's, and may not hold in real contacts. The 25 electron barriers that were calculated at 0.6 eV or less, with 1.5 eV or more for holes, were 0.5 eV too low on average. About a fifth of the library was added after this comparison: most of its magnets, ordered alloys and semimetals, every crystal of over 24 atoms, and those with Pr, Nd or a noble gas. Eleven electron barriers with those metals, seven of them Cr's, were then 0.77 eV off, or 0.43 without Cr on BN, which was 2.2 eV too low. Three more were stopped unfinished.", "properties": {"electron barrier": {"bar": "missed, with an error in a change of substrate of 0.63 eV, against a bar of 0.40 and 1.31 for predicting no change", "least_change_taken_as_resolved": "0.65 eV"}, "hole barrier": {"bar": "missed, with an error in a change of substrate of 0.80 eV, against a bar of 0.40 and 1.71 for predicting no change", "least_change_taken_as_resolved": "0.8 eV"}}, "failed": {"a barrier's change between two metals on one substrate": "an error of 0.44 eV, against a bar of 0.40 and 0.38 for predicting no change", "work of separation": "an error in a change of 1.04 J/m², against a bar of 0.45 and 0.54 for predicting no change"}}, "known_limit": "Against measurements of liquid metals on crystals with a gap, this method's works of separation did worse than predicting no change. They are those of ideal, clean faces, and can be many times the measured ones, above all on diamond, SiC and nitrides. Where our DFT code holds a lanthanide's 4f shell in the core, it uses pslibrary's PAW files with an added f projector. That projector was set by agreement with VASP, so a repeat in VASP isn't wholly independent.", "warnings": ["The 4f electrons of Gd and Dy are held in the core, as for a trivalent atom, by pslibrary's PAW files with an added f projector that was set by agreement with VASP.", "Nothing tests how far the two crystals would react in time, or whether this interface could be grown. Other faces, endings or oxygen contents can give very different values."], "caution": "Some of these results are doubtful; see the notes after them.", "substrate": {"formula": "GdScO3", "space_group": "Pnma", "lattice_lengths_A": [5.74, 7.91, 5.451], "face": "(110)", "cells_in_the_ending": 1, "outer_planes_before_relaxing": "O₂, GdO at 0.7 Å, Sc₂ at 1.4 Å, GdO at 2.1 Å (the cut goes through a plane of GdO₃, and leaves it partly filled, with O₂)", "on_the_relaxed_bare_face": "each element's outermost atom lies at a depth of 0.0 Å for O, 0.5 Å for Gd and 1.2 Å for Sc", "hse06_gap_eV": 6.28, "r2scan_rvv10_gap_without_spin_orbit_coupling_eV": 5.03, "spin_orbit_coupling_included": true, "bare_ionisation_energy_eV": 7.43, "bare_electron_affinity_eV": 1.15}, "film": {"formula": "Dy", "space_group": "P6_3/mmc", "lattice_lengths_A": [3.62, 3.62, 5.563], "face": "(0001)", "cells_in_the_ending": 1, "outer_planes_before_relaxing": "Dy, Dy at 2.8 Å", "note": "The lattice lengths are the unstrained crystal's, and the bare levels the strained film's.", "bare_work_function_eV": 3.28}, "fit": "9 cells of Dy(0001) on 2 of GdScO₃(110), with [2-1-10] along [001], in 106.6 Å² and 205 atoms; the film is strained by +3.9% and +0.4% in the plane and −1.4% along its normal", "values": {"electron_barrier_eV": 1.64, "hole_barrier_eV": 4.64, "work_of_separation_J_per_m2": 2.19, "shortest_distance_across_A": 2.16, "interface_dipole_eV": 0.49}, "standard_errors": {}, "definitions": {"electron_barrier_eV": "The substrate's conduction edge less the Fermi level.", "hole_barrier_eV": "The Fermi level less the substrate's valence edge.", "work_of_separation_J_per_m2": "The energy to part the interface into two relaxed slabs, with the film still strained.", "shortest_distance_across_A": "The shortest distance between an atom of the substrate and one of the film.", "interface_dipole_eV": "How far joining raises the film's levels against the substrate's, from where a common vacuum level puts them."}, "search": ["the learned potential PET-MAD, with D3's dispersion, relaxed 32 placings of 2 pairs of endings, and has a work of separation of 1.99 J/m² for this one", "GdScO₃ ends, before relaxing and in one cell of its face, in O₂, GdO at 0.7 Å, Sc₂ at 1.4 Å, GdO at 2.1 Å (the cut goes through a plane of GdO₃, and leaves it partly filled, with O₂)", "Dy ends, before relaxing and in one cell of its face, in Dy, Dy at 2.8 Å", "the potential has no spin, and was given Y in place of Gd and Y in place of Dy"], "other_endings": ["in the same DFT with GdScO₃ ending in Gd, O₂ at 0.4 Å, O at 0.9 Å, Sc₂ at 1.5 Å (the cut goes through a plane of GdO₄, and leaves it partly filled, with O₂), which ranks 0.16 J/m² behind: electron barrier 1.82 eV, hole barrier 4.46 eV, dipole +2.02 eV and work of separation 1.93 J/m², with a bare ionisation energy of 5.73 eV for GdScO₃ and Dy–O nearest across (its joined cell's furthest atom, of Dy, moved 2.67 Å; less sure, for a rearranged joined cell, a slab that may have changed form and an unsettled relaxation)"], "bonding": "shortest distance across 2.16 Å (Dy–O, the film's atom first); contacts within 1.17 times their covalent radii and 0.7 Å of both atoms' shortest: Dy–O 12.2 per nm² at 2.16–2.85 Å, Dy–Sc 2.8 per nm² at 3.05–3.31 Å", "structure": {"cell_A": [[-10.903, 0.0, 0.0], [-5.451, -9.773, 0.0], [0.0, 0.0, 44.8]], "symbols": "O O Gd O Sc Sc O Gd O O O O Gd O Sc Sc O Gd O O O O Gd O Sc Sc O Gd O O O O Gd O Sc Sc O Gd O O O O Gd O Sc Sc O Gd O O O O Gd O Sc Sc O Gd O O O O Gd O Sc Sc O Gd O O O O Gd O Sc Sc O Gd O O O O Gd O Sc Sc O Gd O O O O Gd O Sc Sc O Gd O O O O Gd O Sc Sc O Gd O O O O Gd O Sc Sc O Gd O O O O Gd O Sc Sc O Gd O O O O Gd O Sc Sc O Gd O O O O Gd O Sc Sc O Gd O O O O Gd O Sc Sc O Gd O O Dy Dy Dy Dy Dy Dy Dy Dy Dy Dy Dy Dy Dy Dy Dy Dy Dy Dy Dy Dy Dy Dy Dy Dy Dy Dy Dy Dy Dy Dy Dy Dy Dy Dy Dy Dy Dy Dy Dy Dy Dy Dy Dy Dy Dy", "substrate_atoms": 160, "positions_from_the_learned_potential_A": [[-10.2, -4.09, 6.69], [-7.44, -2.46, 7.22], [-8.24, -4.49, 7.25], [-7.0, -6.51, 7.4], [-8.32, -7.68, 8.23], [-11.08, -2.94, 7.94], [-9.54, -9.26, 8.44], [-8.21, -1.24, 8.91], [-9.11, -5.95, 8.9], [-6.61, -4.27, 9.16], [-9.35, -3.12, 9.27], [-6.1, -1.41, 9.43], [-5.79, -6.28, 9.31], [-7.06, -8.31, 9.64], [-10.78, -9.43, 10.18], [-8.29, -4.56, 10.36], [-9.2, -0.75, 10.92], [-10.83, -2.71, 11.16], [-10.14, -7.62, 11.07], [-7.16, -6.03, 11.36], [-9.88, -4.73, 11.6], [-7.5, -3.14, 11.7], [-8.04, -8.09, 11.74], [-6.48, -0.23, 11.99], [-8.18, -1.34, 12.58], [-10.9, -6.23, 12.58], [-9.86, -2.41, 13.18], [-8.28, -4.42, 13.45], [-8.86, -9.34, 13.5], [-6.49, -7.68, 13.7], [-9.22, -6.47, 13.78], [-6.13, -4.81, 13.98], [-5.55, -9.73, 14.03], [-7.14, -1.96, 14.3], [-10.9, -3.03, 14.9], [-8.18, -7.92, 14.9], [-9.22, -4.1, 15.5], [-10.8, -6.11, 15.77], [-10.22, -1.25, 15.82], [-7.14, -9.36, 16.02], [-9.86, -8.16, 16.1], [-7.5, -6.49, 16.31], [-8.08, -1.64, 16.35], [-6.49, -3.65, 16.62], [-8.18, -4.72, 17.23], [-10.9, -9.6, 17.23], [-9.86, -5.78, 17.83], [-8.28, -7.79, 18.1], [-8.86, -2.94, 18.14], [-6.49, -1.28, 18.35], [-9.22, -0.07, 18.43], [-6.13, -8.18, 18.63], [-5.55, -3.33, 18.68], [-7.14, -5.33, 18.95], [-10.9, -6.4, 19.55], [-8.18, -1.52, 19.55], [-9.24, -7.52, 20.14], [-10.78, -9.48, 20.35], [-10.23, -4.62, 20.45], [-7.15, -2.92, 20.71], [-9.86, -1.7, 20.79], [-7.43, -0.09, 21.03], [-8.1, -4.95, 20.98], [-6.39, -7.16, 21.26], [-8.14, -8.08, 21.79], [-10.94, -3.19, 21.79], [-9.85, -9.12, 22.49], [-8.32, -1.51, 22.64], [-8.76, -6.34, 22.73], [-6.49, -4.76, 22.87], [-9.16, -3.55, 22.84], [-6.21, -1.79, 23.39], [-5.55, -6.75, 23.26], [-7.11, -8.82, 23.54], [-11.02, -9.74, 24.04], [-8.15, -4.85, 24.15], [-9.4, -1.53, 24.7], [-11.05, -3.27, 24.89], [-10.02, -5.17, 24.94], [-7.14, -3.75, 25.63], [-4.74, -4.09, 6.69], [-1.99, -2.46, 7.22], [-2.79, -4.49, 7.25], [-12.45, -6.51, 7.4], [-13.77, -7.68, 8.23], [-5.63, -2.94, 7.94], [-15.0, -9.26, 8.44], [-2.76, -1.24, 8.91], [-3.66, -5.95, 8.9], [-12.06, -4.27, 9.16], [-3.89, -3.12, 9.27], [-11.55, -1.41, 9.43], [-11.24, -6.28, 9.31], [-12.51, -8.31, 9.64], [-5.33, -9.43, 10.18], [-2.84, -4.56, 10.36], [-3.75, -0.75, 10.92], [-5.38, -2.71, 11.16], [-4.69, -7.62, 11.07], [-12.61, -6.03, 11.36], [-4.42, -4.73, 11.6], [-2.05, -3.14, 11.7], [-13.49, -8.09, 11.74], [-1.03, -0.23, 11.99], [-2.73, -1.34, 12.58], [-5.45, -6.23, 12.58], [-4.41, -2.41, 13.18], [-2.83, -4.42, 13.45], [-14.31, -9.34, 13.5], [-11.94, -7.68, 13.7], [-3.77, -6.47, 13.78], [-11.58, -4.81, 13.98], [-11.0, -9.73, 14.03], [-1.68, -1.96, 14.3], [-5.45, -3.03, 14.9], [-13.63, -7.92, 14.9], [-3.77, -4.1, 15.5], [-5.35, -6.11, 15.77], [-4.77, -1.25, 15.82], [-12.59, -9.36, 16.02], [-15.31, -8.16, 16.1], [-12.95, -6.49, 16.31], [-2.63, -1.64, 16.35], [-11.94, -3.65, 16.62], [-2.73, -4.72, 17.23], [-5.45, -9.6, 17.23], [-4.41, -5.78, 17.83], [-13.73, -7.79, 18.1], [-3.41, -2.94, 18.14], [-1.04, -1.28, 18.35], [-3.77, -0.07, 18.43], [-11.58, -8.18, 18.63], [-11.0, -3.33, 18.68], [-12.59, -5.33, 18.95], [-5.45, -6.4, 19.55], [-2.73, -1.52, 19.55], [-14.65, -7.48, 20.16], [-5.35, -9.43, 20.38], [-4.76, -4.58, 20.46], [-1.68, -3.01, 20.61], [-4.4, -1.7, 20.83], [-2.02, -0.13, 20.97], [-13.53, -5.02, 20.89], [-11.97, -6.91, 21.27], [-13.58, -8.07, 21.85], [-5.45, -3.21, 21.88], [-15.24, -9.17, 22.55], [-2.87, -1.26, 22.75], [-14.37, -6.26, 22.76], [-12.01, -4.6, 23.01], [-3.82, -3.25, 23.16], [-11.7, -1.83, 23.28], [-10.89, -6.57, 23.22], [-12.47, -8.39, 23.62], [-10.85, -0.14, 24.12], [-2.87, -4.85, 24.09], [-3.9, -0.81, 25.08], [-5.09, -2.89, 25.09], [-4.53, -5.04, 25.39], [-2.31, -3.4, 25.58], [-13.64, -5.64, 38.11], [-4.56, -6.75, 35.41], [-13.64, -5.63, 32.59], [-4.62, -6.68, 29.81], [-2.84, -5.06, 27.17], [-6.37, -5.64, 38.11], [-8.19, -6.75, 35.41], [-6.37, -5.63, 32.59], [-8.16, -6.92, 29.51], [-6.24, -5.59, 26.74], [-10.01, -5.64, 38.11], [-11.82, -6.75, 35.41], [-10.0, -5.63, 32.59], [-11.87, -6.87, 29.73], [-10.32, -6.26, 26.77], [-11.82, -2.38, 38.11], [-2.74, -3.5, 35.41], [-11.82, -2.37, 32.59], [-2.82, -3.45, 29.97], [-2.35, -1.65, 27.0], [-4.55, -2.38, 38.11], [-6.37, -3.5, 35.41], [-4.55, -2.37, 32.59], [-6.31, -3.34, 29.54], [-10.97, -9.72, 27.25], [-8.19, -2.38, 38.11], [-10.01, -3.5, 35.41], [-8.19, -2.37, 32.59], [-10.26, -3.45, 29.26], [-8.19, -1.96, 26.48], [-15.46, -8.9, 38.11], [-0.92, -0.24, 35.41], [-15.46, -8.89, 32.59], [-0.96, -0.28, 30.0], [-5.19, -8.91, 27.35], [-8.19, -8.9, 38.11], [-4.56, -0.24, 35.41], [-8.19, -8.89, 32.59], [-4.4, -0.27, 30.0], [-8.04, -8.48, 25.51], [-11.82, -8.9, 38.11], [-8.19, -0.24, 35.41], [-11.82, -8.89, 32.59], [-8.2, -0.25, 29.68], [-13.23, -8.06, 25.69]], "relaxed_positions_A": [[-10.2, -4.09, 6.69], [-7.44, -2.46, 7.22], [-8.24, -4.49, 7.25], [-7.0, -6.51, 7.4], [-8.32, -7.68, 8.23], [-11.08, -2.94, 7.94], [-9.54, -9.26, 8.44], [-8.21, -1.24, 8.91], [-9.11, -5.95, 8.9], [-6.61, -4.27, 9.16], [-9.35, -3.12, 9.27], [-6.1, -1.41, 9.43], [-5.79, -6.28, 9.31], [-7.06, -8.31, 9.64], [-10.78, -9.43, 10.18], [-8.29, -4.56, 10.36], [-9.2, -0.75, 10.92], [-10.83, -2.71, 11.16], [-10.14, -7.62, 11.07], [-7.16, -6.03, 11.36], [-9.88, -4.73, 11.6], [-7.5, -3.14, 11.7], [-8.04, -8.09, 11.74], [-6.48, -0.23, 11.99], [-8.18, -1.34, 12.58], [-10.9, -6.23, 12.58], [-9.86, -2.41, 13.18], [-8.28, -4.42, 13.45], [-8.86, -9.34, 13.5], [-6.49, -7.68, 13.7], [-9.22, -6.47, 13.78], [-6.13, -4.81, 13.98], [-5.55, -9.73, 14.03], [-7.14, -1.96, 14.3], [-10.9, -3.03, 14.9], [-8.18, -7.92, 14.9], [-9.22, -4.1, 15.5], [-10.8, -6.11, 15.77], [-10.22, -1.25, 15.82], [-7.14, -9.36, 16.02], [-9.86, -8.16, 16.1], [-7.5, -6.49, 16.31], [-8.08, -1.64, 16.35], [-6.49, -3.65, 16.62], [-8.18, -4.72, 17.23], [-10.9, -9.6, 17.23], [-9.86, -5.78, 17.83], [-8.28, -7.79, 18.1], [-8.86, -2.94, 18.14], [-6.49, -1.28, 18.35], [-9.22, -0.07, 18.43], [-6.13, -8.18, 18.63], [-5.55, -3.33, 18.68], [-7.14, -5.33, 18.95], [-10.9, -6.4, 19.55], [-8.18, -1.52, 19.55], [-9.24, -7.49, 20.15], [-10.79, -9.47, 20.41], [-10.25, -4.64, 20.46], [-7.12, -2.92, 20.67], [-9.86, -1.73, 20.76], [-7.48, -0.08, 20.99], [-8.08, -4.99, 21.02], [-6.44, -7.11, 21.26], [-8.15, -8.08, 21.85], [-10.92, -3.2, 21.81], [-9.86, -9.12, 22.51], [-8.3, -1.48, 22.71], [-8.77, -6.36, 22.78], [-6.5, -4.71, 22.88], [-9.14, -3.54, 22.84], [-6.14, -1.77, 23.31], [-5.58, -6.73, 23.37], [-7.13, -8.83, 23.56], [-11.01, -9.74, 24.09], [-8.17, -4.86, 24.17], [-9.4, -1.51, 24.76], [-11.11, -3.27, 24.93], [-9.99, -5.17, 24.99], [-7.16, -3.77, 25.63], [-4.74, -4.09, 6.69], [-1.99, -2.46, 7.22], [-2.79, -4.49, 7.25], [-12.45, -6.51, 7.4], [-13.77, -7.68, 8.23], [-5.63, -2.94, 7.94], [-15.0, -9.26, 8.44], [-2.76, -1.24, 8.91], [-3.66, -5.95, 8.9], [-12.06, -4.27, 9.16], [-3.89, -3.12, 9.27], [-11.55, -1.41, 9.43], [-11.24, -6.28, 9.31], [-12.51, -8.31, 9.64], [-5.33, -9.43, 10.18], [-2.84, -4.56, 10.36], [-3.75, -0.75, 10.92], [-5.38, -2.71, 11.16], [-4.69, -7.62, 11.07], [-12.61, -6.03, 11.36], [-4.42, -4.73, 11.6], [-2.05, -3.14, 11.7], [-13.49, -8.09, 11.74], [-1.03, -0.23, 11.99], [-2.73, -1.34, 12.58], [-5.45, -6.23, 12.58], [-4.41, -2.41, 13.18], [-2.83, -4.42, 13.45], [-14.31, -9.34, 13.5], [-11.94, -7.68, 13.7], [-3.77, -6.47, 13.78], [-11.58, -4.81, 13.98], [-11.0, -9.73, 14.03], [-1.68, -1.96, 14.3], [-5.45, -3.03, 14.9], [-13.63, -7.92, 14.9], [-3.77, -4.1, 15.5], [-5.35, -6.11, 15.77], [-4.77, -1.25, 15.82], [-12.59, -9.36, 16.02], [-15.31, -8.16, 16.1], [-12.95, -6.49, 16.31], [-2.63, -1.64, 16.35], [-11.94, -3.65, 16.62], [-2.73, -4.72, 17.23], [-5.45, -9.6, 17.23], [-4.41, -5.78, 17.83], [-13.73, -7.79, 18.1], [-3.41, -2.94, 18.14], [-1.04, -1.28, 18.35], [-3.77, -0.07, 18.43], [-11.58, -8.18, 18.63], [-11.0, -3.33, 18.68], [-12.59, -5.33, 18.95], [-5.45, -6.4, 19.55], [-2.73, -1.52, 19.55], [-14.67, -7.48, 20.16], [-5.35, -9.44, 20.44], [-4.77, -4.62, 20.46], [-1.65, -2.99, 20.59], [-4.4, -1.73, 20.77], [-2.05, -0.11, 20.96], [-13.52, -5.02, 20.96], [-11.97, -6.96, 21.27], [-13.6, -8.07, 21.89], [-5.45, -3.22, 21.87], [-15.25, -9.2, 22.56], [-2.86, -1.26, 22.82], [-14.37, -6.3, 22.76], [-12.02, -4.6, 23.02], [-3.78, -3.32, 23.09], [-11.65, -1.82, 23.24], [-10.94, -6.6, 23.33], [-12.54, -8.49, 23.63], [-10.86, -0.14, 24.17], [-2.9, -4.88, 24.11], [-3.9, -0.85, 25.1], [-5.11, -2.93, 25.08], [-4.57, -5.16, 25.29], [-2.44, -3.43, 25.59], [-13.57, -5.73, 38.01], [-4.48, -6.84, 35.31], [-13.57, -5.72, 32.49], [-4.54, -6.79, 29.77], [-2.84, -5.15, 27.14], [-6.3, -5.73, 38.01], [-8.12, -6.84, 35.31], [-6.3, -5.72, 32.49], [-8.12, -7.08, 29.43], [-6.27, -5.61, 26.76], [-9.93, -5.73, 38.01], [-11.75, -6.84, 35.31], [-9.93, -5.72, 32.49], [-11.85, -6.95, 29.73], [-10.34, -6.2, 26.85], [-11.75, -2.47, 38.01], [-2.67, -3.58, 35.31], [-11.75, -2.46, 32.49], [-2.7, -3.56, 29.95], [-2.41, -1.71, 27.01], [-4.48, -2.47, 38.01], [-6.3, -3.58, 35.31], [-4.48, -2.46, 32.49], [-6.15, -3.33, 29.48], [-10.99, -9.72, 27.25], [-8.12, -2.47, 38.01], [-9.93, -3.58, 35.31], [-8.11, -2.46, 32.49], [-10.16, -3.56, 29.35], [-8.25, -2.06, 26.56], [-15.38, -8.98, 38.01], [-0.85, -0.33, 35.31], [-15.38, -8.97, 32.49], [-0.9, -0.4, 30.0], [-5.21, -9.03, 27.35], [-8.12, -8.98, 38.01], [-4.48, -0.33, 35.31], [-8.11, -8.97, 32.49], [-4.28, -0.37, 29.94], [-8.03, -8.48, 25.59], [-11.75, -8.98, 38.01], [-8.12, -0.33, 35.31], [-11.75, -8.97, 32.49], [-8.15, -0.31, 29.66], [-13.3, -8.15, 25.7]], "largest_force_eV_per_A": 0.038}, "notes_on_the_results": {"warnings": ["GdScO₃'s bare levels, and so the dipole, are those of its partly filled plane, and may be far from a real surface's. So may the line-up, where the crystals hardly bond.", "The joined cell has rearranged, moving an atom of Dy in Dy by 2.7 Å, and another search could end elsewhere."]}, "run_times": ["structure search with the learned potential PET-MAD and D3 (205 atoms): 628 s on 16 vCPUs (AMD EPYC).", "r²SCAN+rVV10 potentials and edges of a bulk crystal in our DFT code (20 atoms): 10 s on 16 vCPUs (AMD EPYC).", "HSE06 band edges of a bulk crystal in our DFT code (20 atoms): 62 s on 60 vCPUs (AMD EPYC).", "r²SCAN+rVV10 relaxation of a slab in our DFT code, 7 runs (160 to 205 atoms): 821 to 15,900 s each on 16 vCPUs (AMD EPYC, Intel Xeon).", "r²SCAN+rVV10 single point of a slab in our DFT code, 2 runs (205 atoms): 1,683 to 4,655 s each on 60 vCPUs (Intel Xeon).", "r²SCAN+rVV10 single point of a slab in our DFT code, 2 runs (160 atoms): 1,110 to 1,295 s each on 16 vCPUs (Intel Xeon).", "r²SCAN+rVV10 relaxation of a slab in our DFT code (45 atoms): 116 s on 16 vCPUs (Intel Xeon).", "r²SCAN+rVV10 single point of a slab in our DFT code (45 atoms): 134 s on 16 vCPUs (Intel Xeon)."]}